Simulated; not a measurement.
{"property": "binding of a point defect to a dislocation", "host": "Mo", "host_structure": "bcc", "dislocation": "1/2⟨111⟩ screw dislocation", "burgers_vector": "1/2⟨111⟩, 2.71 Å long", "line": "⟨111⟩", "defect": "Y in place of Mo", "series": ["Substitutes for Mo, and its vacancy, at the 1/2⟨111⟩ screw dislocation in Mo, by defect", "Y in place of Mo at the dislocations of Mo, by dislocation", "Substitutional Y at the 1/2⟨111⟩ screw dislocation in bcc elements, by host"], "definition": "The defect's energy in the perfect crystal less that at its best place found at the core, each over the same cell without it, so that a positive value means attraction. The defect is defined by the atoms added and removed, and may take any shape.", "cell": "A periodic cell of 693 atoms, 8.1 Å long along the line, has two straight dislocations of opposite sign. Each lies 24 Å from the nearest other, and the cell was strained to cancel its mean normal stresses across the line, which leaves shear stresses of up to 0.2 GPa. One dislocation takes the defect.", "method": "Plane-wave PAW DFT in our DFT code, at 0 K, with no vibrations or spin–orbit coupling. Every run has a cutoff of 330 eV (the middle of its fade, and below the program's default for many elements) and Gaussian smearing of 0.25 eV. PBEsol relaxed the structures, at its own lattice. The values in r²SCAN and RPBE are single points on those, scaled to each one's own volume. Each supercell's energy follows our DFT code's search for lower electronic states, magnetic ones included. The reference is a perfect supercell of 216 atoms with the same length along the line. Forces are under 0.02 eV/Å, with the atoms over 11 Å across the line from the defect held, on a 1×1×2 k-mesh that is shifted by a quarter step. Half-shifted meshes of 2×2×6 and 3×3×8 in the two cells, run from the same moments with no new search, change PBEsol's binding by +0.15 eV, which is added to each method's value. They also decide between places within 0.08 eV.", "search": "At the core the learned potential PET-MAD made 23 relaxations, from unlike sites and from random leaps. DFT relaxed 4 structures: the lowest of those and some sites picked for their strain or bonding. The perfect crystal was searched likewise, with 1 in DFT.", "known_errors": "This kind of calculation narrowly missed its check against measurements. r²SCAN gave 9 of 13 bindings within a factor of 1.5 (median error 18%), while H in Al, N in Fe, O in Ta and Ag in Al were 36 to 70% too weak. Differences between like cases had 13 of 16 signs right, but a median error of 53%, where 50% was allowed. That covers only the hosts Al, Fe, Ni, Cu, Ag, Ta and W. In a test with embedded-atom potentials, this cell bound a vacancy 0% more strongly in W and 6% more strongly in Fe than a cell over twice as wide. In 5 DFT repeats, a line at least half as long again changed the binding by 0.015 eV (3%) on average. In 11 random cases, a search twice as wide and from another seed changed none by over 0.03 eV (3%). On nine bindings in Al, Cu, Mo and W, eight of them in smaller cells, r²SCAN in VASP differed by 0.012 eV (2%) on average, and by at most 0.035 eV (9%). On 27 in Al, Nb and Ta it differed by 0.029 eV (4%) on average, and most for Fe, whose moments differed too: by 0.12 eV (14%) in Ta, and by 0.23 eV in Nb, where our DFT code found no binding. In 58 tests of r²SCAN, PBEsol and RPBE on small cells, these settings gave forces within 0.5% of those at 600 eV with the default cores.", "binding_energy_eV": {"PBEsol": 0.42, "r²SCAN": 0.56, "RPBE": 0.48}, "agreement": "All find attraction. They span 0.14 eV, or 29% of their mean size.", "by_place": {"about": "PBEsol's binding at each unlike place that it relaxed, on the relaxations' mesh, plus the finer meshes' change of the best place's binding. So the other rows can be 0.1 eV off.", "columns": ["x from the core's middle (Å)", "y", "the clean site's volume (% over the crystal's)", "nearest atoms", "binding (eV)"], "rows": [[0.0, 1.5, 3.3, "12 Mo at 2.75–3.23 Å", 0.42], [0.0, -2.8, 1.6, "12 Mo at 2.73–3.29 Å", 0.41], [-12.9, -11.8, 0.1, "14 Mo at 2.78–3.18 Å", 0.13, "between the dislocations"], [0.0, 10.4, -0.2, "14 Mo at 2.74–3.24 Å", 0.07]]}, "structures_in_PBEsol": {"about": "Of the main states. Atoms are given in Å from the guest, with z along the line, and at the core y normal to {110}. The crystal's nearest neighbours are 2.71 Å apart. A Löwdin charge depends on its basis, and suits only a comparison of the two places.", "clean_core": {"atoms_unlike_the_crystal's_by_common_neighbour_analysis_in_2.71_ang_of_line": {"other": 3}}, "at_the_core": {"ang_from_the_core's_middle": 1.5, "clean_site's_Voronoi_volume_percent_over_the_crystal's": 3.3, "nearest_atoms": "12 Mo at 2.75–3.23 Å", "ang_off_its_site": 0.04, "host_atoms_that_moved_over_0.3_bonds": 0, "Lowdin_charge_e": -0.44, "moment_added_to_the_cell_muB": 0.0, "atoms": ["Y 0.00 0.00 0.00", "Mo -2.72 0.03 -0.42", "Mo 2.72 0.03 0.42", "Mo -1.36 -2.33 -0.86", "Mo 1.36 -2.32 0.87", "Mo 0.06 0.06 -2.84", "Mo -0.06 0.06 2.84", "Mo 1.33 2.31 -1.08", "Mo -1.32 2.32 1.09", "Mo -1.28 2.30 -1.66", "Mo 1.28 2.30 1.67", "Mo 1.32 -2.28 -1.86", "Mo -1.32 -2.27 1.87", "Mo 2.62 0.02 -2.30", "Mo -2.62 0.02 2.30", "Mo -2.58 0.02 -3.12", "Mo 2.59 0.02 3.12"]}, "in_the_perfect_crystal": {"nearest_atoms": "14 Mo at 2.79–3.17 Å", "ang_off_its_site": 0.0, "host_atoms_that_moved_over_0.3_bonds": 0, "Lowdin_charge_e": -0.48, "moment_added_to_the_cell_muB": 0.0, "atoms": ["Y 0.00 0.00 0.00", "Mo 0.00 0.00 -2.79", "Mo 0.00 0.00 2.79", "Mo -2.63 0.00 -0.93", "Mo 2.63 0.00 0.93", "Mo 1.31 -2.28 -0.93", "Mo -1.31 2.28 0.93", "Mo 1.32 2.28 -0.93", "Mo -1.32 -2.28 0.93", "Mo 2.59 0.00 -1.83", "Mo -2.59 0.00 1.83", "Mo 1.29 -2.24 1.83", "Mo -1.29 2.24 -1.83", "Mo -1.30 -2.24 -1.83", "Mo 1.30 2.24 1.83"]}}, "run_times": ["PBEsol relaxation of the host alone in the dipole's cell, with a search for lower electronic states, in our DFT code (693 atoms): 229 s on one H100.", "a search of a defect's sites and shapes, with the learned potential PET-MAD, 2 runs (216 to 693 atoms): 64 to 96 s each on 16 vCPUs (AMD EPYC).", "PBEsol relaxation of the defect in the dipole's cell, with a search for lower electronic states, in our DFT code, 3 runs (693 atoms): 299 to 330 s each on one H200.", "PBEsol relaxation of the defect in the dipole's cell, with a search for lower electronic states, in our DFT code (693 atoms): 369 s on one H100.", "PBEsol single point of the host alone in the dipole's cell, on a finer mesh, in our DFT code (693 atoms): 78 s on one H200.", "PBEsol single point of the defect in the dipole's cell, on a finer mesh, in our DFT code (693 atoms): 121 s on one H100.", "PBEsol single point of the defect in the dipole's cell, on a finer mesh, in our DFT code (693 atoms): 85 s on one H200.", "r²SCAN single point of the defect in the dipole's cell, with a search for lower electronic states, in our DFT code (693 atoms): 477 s on one H100.", "r²SCAN single point of the host alone in the dipole's cell, with a search for lower electronic states, in our DFT code (693 atoms): 332 s on one H200.", "RPBE single point of the defect in the dipole's cell, with a search for lower electronic states, in our DFT code (693 atoms): 217 s on one H200.", "RPBE single point of the host alone in the dipole's cell, with a search for lower electronic states, in our DFT code (693 atoms): 180 s on one H200.", "PBEsol relaxation of the host alone in the perfect supercell, with a search for lower electronic states, in our DFT code (216 atoms): 694 s on 16 vCPUs (AMD EPYC).", "PBEsol relaxation of the defect in the perfect supercell, with a search for lower electronic states, in our DFT code (216 atoms): 1,428 s on 16 vCPUs (AMD EPYC).", "PBEsol single point of the host alone in the perfect supercell, on a finer mesh, in our DFT code (216 atoms): 24 s on one H100.", "PBEsol single point of the defect in the perfect supercell, on a finer mesh, in our DFT code (216 atoms): 30 s on one H100.", "r²SCAN single point of the defect in the perfect supercell, with a search for lower electronic states, in our DFT code (216 atoms): 2,549 s on 16 vCPUs (AMD EPYC).", "r²SCAN single point of the host alone in the perfect supercell, with a search for lower electronic states, in our DFT code (216 atoms): 1,395 s on 16 vCPUs (AMD EPYC).", "RPBE single point of the defect in the perfect supercell, with a search for lower electronic states, in our DFT code (216 atoms): 1,428 s on 16 vCPUs (AMD EPYC).", "RPBE single point of the host alone in the perfect supercell, with a search for lower electronic states, in our DFT code (216 atoms): 748 s on 16 vCPUs (AMD EPYC)."]}